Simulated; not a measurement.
{"series": "The cleavage of diamond-cubic Si, with H between sites, 1 in 4 cells", "what_changes": "the plane", "about": "These values are gathered from the members' own records, and the series may have further members that aren't given here. A pair of members is compared in the methods that have both. The methods disagree on it if two put it in opposite orders, each by more than any stated margin, and it's otherwise too close to tell if one is within that margin. Signs are counted likewise. A percentage is null where the mean size is within the margin. Agreement between methods doesn't show that they're right.", "quantities": [{"quantity": "the change in the relaxed work of separation, in eV for each guest", "methods_and_checks": ["The work of separation is the energy to part the crystal at a cut, per unit area, and so is the sum of the two new faces' energies. The rigid one moves the two sides apart with no atom relaxed, and the traction is its slope with the opening. The relaxed work's change for each guest is the guest's energy on the new face less that in the crystal, which is the segregation energy in Rice and Wang's theory of embrittlement. A negative one weakens the crystal. The number of guests is fixed, as in a fast fracture, and every cell is neutral. r²SCAN relaxed a member in VASP 6.6.1 (a patched build), and any other functional is a single point on its structures, strained to its own lattice but for HSE06 and r²SCAN+rVV10. Values of this sort haven't been checked against measurements."], "members": [{"member": "(1 1 1)", "note": "From either of two starts, a single point for r²SCAN's value kept under half the moments of the state that it repeats, so it may be another magnetic state's. From either of two starts, a single point for PBEsol's value kept under half the moments of the state that it repeats, so it may be another magnetic state's. From either of two starts, a single point for r²SCAN+rVV10's value kept under half the moments of the state that it repeats, so it may be another magnetic state's. The clean slab's relaxation reaches its held middle, whose bonds changed by up to 4.2% and whose forces reach 0.6 eV/Å. So a thicker slab may give a lower work. "}, {"member": "(1 1 0)", "note": "From either of two starts, a single point for r²SCAN's value kept under half the moments of the state that it repeats, so it may be another magnetic state's. From either of two starts, a single point for PBEsol's value kept under half the moments of the state that it repeats, so it may be another magnetic state's. From either of two starts, a single point for r²SCAN+rVV10's value kept under half the moments of the state that it repeats, so it may be another magnetic state's. Even in the plane's own cell, the clean faces are a reconstruction that the search found, and which may need heat to form. Relaxed as they were cut, their work without spin is 0.48 J/m², or 14%, higher.", "r2SCAN": -2.59, "PBEsol": -2.23, "r2SCAN+rVV10": -2.58, "HSE06": -2.84}]}, {"quantity": "the change in the peak of the rigid traction, in per cent", "methods_and_checks": ["The work of separation is the energy to part the crystal at a cut, per unit area, and so is the sum of the two new faces' energies. The rigid one moves the two sides apart with no atom relaxed, and the traction is its slope with the opening. The relaxed work's change for each guest is the guest's energy on the new face less that in the crystal, which is the segregation energy in Rice and Wang's theory of embrittlement. A negative one weakens the crystal. The number of guests is fixed, as in a fast fracture, and every cell is neutral. r²SCAN relaxed a member in VASP 6.6.1 (a patched build), and any other functional is a single point on its structures, strained to its own lattice but for HSE06 and r²SCAN+rVV10. Values of this sort haven't been checked against measurements."], "members": [{"member": "(1 1 1)", "note": "From either of two starts, a single point for r²SCAN's value kept under half the moments of the state that it repeats, so it may be another magnetic state's. From either of two starts, a single point for PBEsol's value kept under half the moments of the state that it repeats, so it may be another magnetic state's. From either of two starts, a single point for r²SCAN+rVV10's value kept under half the moments of the state that it repeats, so it may be another magnetic state's. The clean slab's relaxation reaches its held middle, whose bonds changed by up to 4.2% and whose forces reach 0.6 eV/Å. So a thicker slab may give a lower work. ", "r2SCAN": -21.5, "PBEsol": -17.7, "r2SCAN+rVV10": -20.7}, {"member": "(1 1 0)", "note": "From either of two starts, a single point for r²SCAN's value kept under half the moments of the state that it repeats, so it may be another magnetic state's. From either of two starts, a single point for PBEsol's value kept under half the moments of the state that it repeats, so it may be another magnetic state's. From either of two starts, a single point for r²SCAN+rVV10's value kept under half the moments of the state that it repeats, so it may be another magnetic state's. Even in the plane's own cell, the clean faces are a reconstruction that the search found, and which may need heat to form. Relaxed as they were cut, their work without spin is 0.48 J/m², or 14%, higher.", "r2SCAN": -10.8, "PBEsol": -9.6, "r2SCAN+rVV10": -10.5}], "agreement": {"margin": 1.0, "all methods": {"on_each_member's_sign": {"agree": 2, "disagree": 0}, "on_each_pair's_order": {"agree": 1, "disagree": 0}}, "PBEsol against r2SCAN": {"on_each_member's_sign": {"agree": 2, "disagree": 0}, "on_each_pair's_order": {"agree": 1, "disagree": 0}, "mean_difference": 2.5, "mean_absolute_difference_as_percent_of_the_mean_size": 15.5, "mean_absolute_difference_in_changes_between_members_as_percent_of_their_mean_size": 24.3}, "r2SCAN+rVV10 against r2SCAN": {"on_each_member's_sign": {"agree": 2, "disagree": 0}, "on_each_pair's_order": {"agree": 1, "disagree": 0}, "mean_difference": 0.55, "mean_absolute_difference_as_percent_of_the_mean_size": 3.4, "mean_absolute_difference_in_changes_between_members_as_percent_of_their_mean_size": 4.7}}}]}